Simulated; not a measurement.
{"material": "P-3m1 GeSb₄Te₇(0001) on Fddd Ag₂SO₄(001)", "family": "junctions of semiconductors and insulators", "design": {"substrate": "Ag2SO4", "film": "GeSb4Te7", "fit": 1}, "method": "Our DFT code. r²SCAN+rVV10 with PAW at 480 eV and a dipole correction, on two stoichiometric slabs that meet at one interface, in vacuum. A metal's slab is about 12 Å thick, and another's about 18 to 22 Å, or less in the densest crystals. The learned potential PET-MAD, with D3, thins the strained film, relaxes each slab's far face, and searches the placings of a few stored endings. It moves a magnetic metal, and some other magnets, only as a whole, and those thin as a usual metal does. For up to three pairs of endings, DFT then relaxes up to 6 Å on each side of the interface, with the rest of the film rigid, and the same atoms of each slab alone. The values are those of the pair with the highest work of separation less the cost of its two cuts, which is the potential's less what the bare slabs gain in DFT. Band edges are the unstrained bulk crystals' in HSE06, plus spin–orbit shifts from r²SCAN in VASP where an element is as heavy as Cu (in a magnet, only with Se, Br, Te or I). They are lined up by the atoms' potentials in each slab's middle, and followed to the interface along any field there. Where a metal's carriers enter r²SCAN's own bands, they are read just behind the relaxed atoms. The crystals were relaxed once beforehand in VASP's r²SCAN+rVV10, and PET-MAD ranked their faces.", "check_against_measurements": {"summary": "The valence offsets were compared with published measurements on 103 pairs, whatever face was measured, and the conduction offsets on 40, many of them derived from measured gaps. They were 0.91 and 0.93 eV off (root mean square). Half of the valence offsets were within 0.38 eV, but 19 missed by over 1 eV, and the worst by 3.9 eV. Sorted afterwards, those with a face that is said to be made neutral by a partly filled plane, or with a warning of a field, did no better than predicting no change, and those with a gap of over 6 eV were about 1.2 eV off. The work and the dipole are unchecked. About a fifth of the library was added after this comparison: most of its magnets, ordered alloys and semimetals, every crystal of over 24 atoms, and those with Pr, Nd or a noble gas.", "properties": {"valence offset": {"bar": "missed, with a mean error in a change of 0.92 eV, against a bar of 0.35 and 1.76 for predicting no change", "least_change_taken_as_resolved": "0.95 eV"}, "conduction offset": {"bar": "missed, with a mean error in a change of 0.70 eV, against a bar of 0.35 and 1.42 for predicting no change", "least_change_taken_as_resolved": "0.95 eV"}}}, "known_limit": "Our DFT code often warns that a k-mesh, which is shifted off Γ, lacks the crystal's symmetry. For 107 bulk crystals with that warning, the HSE06 gaps were within 0.1 eV of VASP's. Its effect on the slabs is untested.", "no_result": "The band edges of bulk GeSb₄Te₇ couldn't be calculated, so no DFT was run on the interface. The electrons did not reach self-consistency.", "run_times": ["r²SCAN+rVV10 potentials and edges of a bulk crystal in our DFT code, 2 runs (12 to 14 atoms): 7 to 17 s each on 16 vCPUs (AMD EPYC).", "HSE06 band edges of a bulk crystal in our DFT code, 2 runs (12 to 14 atoms): 24 to 36 s each on 16 vCPUs (AMD EPYC).", "structure search with the learned potential PET-MAD and D3 (252 atoms): 1,158 s on 16 vCPUs (AMD EPYC)."]}